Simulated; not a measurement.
{"property": "local vibrational modes of a defect", "host": "4H-SiC", "formula": "SiC", "defect": "P on a site of Si paired with an interstitial N", "symbol": "P_Si–N_i", "charge": "+1", "space_group_of_the_host": "P6_3mc", "series": ["Local modes of an interstitial N paired with another defect, in 4H-SiC", "Local modes of P_Si–N_i in 4H-SiC, by charge", "Local modes of P_Si–N_i(+1) across hosts"], "method": "Every value is calculated by DFT, and not measured, in the plane-wave PAW program VASP 6.6.1, and is in the meta-GGA r²SCAN unless it's under another method's name. The cell has 96 sites, on the lattice of r²SCAN in our DFT code, with one mean-value k-point, a cutoff of 500 eV and the PAW files C_GW_new, N_GW_new, P_GW and Si. Its charge has a uniform background, and its forces no correction for that. Each run began with a rough one in PBEsol, from neutral atoms, whose mismatch in charge can set off a BRMIX warning there. The form and spin that it starts from were the lowest at this charge in HSE06, in a search of many sites, shapes and spins in our DFT code, on an earlier build, in which this charge is stable for some Fermi levels. That leaves out states whose carrier spreads into the host's bands. Such a search misses a lower form in about 4% of cases. r²SCAN relaxed that start, and moved each light atom (N#1 and P#2) by ±0.02 Å along three axes. The other force constants began as the perfect supercell's in r²SCAN, with guessed springs for new bonds. Those that a local mode needs were then calculated, by further moves along it, until at least 95% of it lay along calculated moves. That analysis is by our own code. To compare methods, the screened hybrid HSE06 and the GGAs PBEsol and RPBE were each set to relax the defect in that cell, and to move it there along the highest of those modes, up to three (only the highest of a degenerate set), allowing for a small change in their shape. All keep that one lattice. Each method's own would change its values. There is no dispersion term, spin–orbit coupling, temperature or zero-point expansion of the lattice.", "lab_check": "For modes of heavier atoms, r²SCAN passed a check against 45 measured lines in semiconductors, with none in an oxide. It found no mode for one. Its harmonic values of the rest were 2.0% off on average and 9% at worst, and its changes between defects in one host were 8% off, with the right sign in 269 of the 270 that were over 3%. HSE06 was about 2% off, and PBEsol and RPBE 3 to 4% too low. Over both H and heavier atoms, 45 isotope shifts were 4.6% off. Most of the measured lines were read in abstracts, reviews and tables, and no mode in a gap of the host's bands was among them.", "known_error": "In 95 defects in oxides, nitrides and other crystals with wide gaps, a cell of about twice this size changed local modes by 0.5% on average and 2.6% at most, but for one that relaxed otherwise. A 2×2×2 k-mesh changed those of about 120 defects by 0.2% on average and 3% at most. Harder PAW files at 950 eV changed 115 defects' modes by 0.5% on average and 7% at most. Moving every atom changed three defects' by at most 0.2%. A mode near a band's edge can count as local in one cell and not in another, and one can be missed if it's weakly localised, above all in a gap, or if it lies mostly on a displaced neighbour. Under 1,000 cm⁻¹ HSE06's values, which come from its forces, are now and then rough. ", "definitions": "A local mode here lies outside the perfect crystal's phonon bands (over 1% above their top, or in a gap and 2.5% clear of them), and has at least 30% of its kinetic energy on the light atoms and their neighbours. The defect's other atoms may have modes of their own, which are given apart, and only where they were calculated and lie over 2% above the bands. The point group is that of the atoms within about 3 Å of the defect, to 0.05 Å. Modes that it makes degenerate are given as one, at their mean, since the cell's shape and its k-points can split them, and can lower the point group too. Wavenumbers are harmonic unless they're called anharmonic, and are for each element's commonest isotope. Whether a mode shows in infrared absorption or Raman scattering isn't calculated. A light atom's force constants and own wavenumbers are with every other atom held, along its three principal axes, and aren't lines of a spectrum. Its quartiles are those of the wavenumbers among which its kinetic energy along that axis is shared once all atoms move. Inside the host's bands these are rough, since they rest mostly on the perfect crystal's force constants, and are no sharp lines. A small v is a vacancy.", "structure_in_r²SCAN": {"shape": "One N lies 0.75 Å from a 4-fold site of C, with 1 C at 1.36 Å and 2 Si at 1.70 to 1.72 Å. One P lies on a 4-fold site of Si, with 4 C at 1.73 to 1.82 Å. Those two atoms are 2.61 Å apart. Of the host's other atoms, these have drawn apart: Si–C from 1.90 to 2.51 Å and C–Si from 1.88 to 2.53 Å.", "point_group": "C1", "atoms_Å": {"N#1": "0.000 0.000 0.000", "P#2": "-1.624 -1.658 1.192", "C#3": "-0.030 -1.115 0.784", "Si#4": "0.033 -0.453 -1.638", "Si#5": "0.029 1.406 0.992", "C#6": "-1.569 -3.305 0.492", "C#7": "-1.569 -1.543 2.983", "C#8": "-2.970 -0.651 0.494", "C#9": "0.028 1.151 2.881", "Si#10": "1.659 -1.659 1.191"}, "largest_force_left_eV/Å": 0.006}, "electrons_in_r²SCAN": {"net_spin_μB": 1, "moments_in_the_atoms'_spheres_μB": {"N#1": 0.06, "C#3": 0.41}, "least_gap_within_one_spin_at_the_k_point_eV": 1.99, "energies_of_other_net_spins_above_it_unrelaxed_eV": {"3 μB": 2.92}}, "top_of_the_host's_phonon_bands_in_r²SCAN": "956 cm⁻¹, from the force constants of a perfect cell of 160 sites. Those lack the long-range field of the longest longitudinal optical waves, which may lie higher, or in a gap. Without that field a gap among the optical bands can also close, and a mode in it then isn't listed.", "local_modes": [{"r²SCAN_wavenumber_cm⁻¹": 1366, "degeneracy": 1, "lies": "43% above the host's phonon bands", "motion": "It mainly stretches C#3–N#1.", "shares_of_its_kinetic_energy": {"C#3": 0.53, "N#1": 0.47}, "moves_for_a_longest_of_1": {"N#1": "0.02 0.72 -0.50", "C#3": "-0.02 -0.82 0.57"}, "changes_of_bonds_with_those_moves": {"N#1–C#3": 1.87, "N#1–Si#4": -0.3, "N#1–Si#5": -0.31, "P#2–C#3": -0.44}, "direction_of_N#1's_move": "55° from the c axis", "isotopes_in_r²SCAN": [{"change": "¹⁵N in place of ¹⁴N at N#1", "wavenumber_cm⁻¹": 1344, "shift_cm⁻¹": -21.1}, {"change": "¹³C in place of ¹²C at C#3", "wavenumber_cm⁻¹": 1338, "shift_cm⁻¹": -27.7}], "by_method_cm⁻¹": {"r²SCAN": 1366, "HSE06": 1401, "PBEsol": 1359, "RPBE": 1348}, "methods'_range_as_%_of_their_mean": 3.9}, {"r²SCAN_wavenumber_cm⁻¹": 1028, "degeneracy": 1, "lies": "8% above the host's phonon bands", "motion": "It mainly stretches C#3–P#2.", "shares_of_its_kinetic_energy": {"C#3": 0.78, "P#2": 0.11, "Si#10": 0.08}, "moves_for_a_longest_of_1": {"P#2": "-0.23 -0.04 0.03", "C#3": "1.00 -0.01 0.01", "C#7": "0.05 -0.01 0.00", "Si#10": "-0.20 0.04 -0.03"}, "changes_of_bonds_with_those_moves": {"P#2–C#3": 1.14, "P#2–C#8": -0.13}, "isotopes_in_r²SCAN": [{"change": "¹³C in place of ¹²C at C#3", "wavenumber_cm⁻¹": 997, "shift_cm⁻¹": -31.4}], "by_method_cm⁻¹": {"r²SCAN": 1028, "HSE06": 1036, "PBEsol": 1006, "RPBE": 1013}, "methods'_range_as_%_of_their_mean": 2.9}, {"r²SCAN_wavenumber_cm⁻¹": 1009, "degeneracy": 1, "lies": "6% above the host's phonon bands, but so near them that the longest longitudinal optical waves, which the cell lacks, may reach it", "shares_of_its_kinetic_energy": {"N#1": 0.72, "Si#4": 0.12, "Si#5": 0.07}, "moves_for_a_longest_of_1": {"N#1": "-0.01 0.57 0.82", "C#3": "0.05 0.02 0.01", "Si#4": "0.01 -0.10 -0.27", "Si#5": "-0.01 -0.16 -0.14"}, "changes_of_bonds_with_those_moves": {"N#1–Si#4": 1.23, "N#1–Si#5": -1.16}, "direction_of_N#1's_move": "35° from the c axis", "isotopes_in_r²SCAN": [{"change": "¹⁵N in place of ¹⁴N at N#1", "wavenumber_cm⁻¹": 985, "shift_cm⁻¹": -24.0}], "by_method_cm⁻¹": {"r²SCAN": 1009, "HSE06": 1011, "PBEsol": 984, "RPBE": 989}, "methods'_range_as_%_of_their_mean": 2.7}, {"r²SCAN_wavenumber_cm⁻¹": 673, "degeneracy": 1, "lies": "in the gap between the host's phonon bands, from 627 to 740 cm⁻¹", "shares_of_its_kinetic_energy": {"N#1": 0.15, "C#3": 0.13, "C#8": 0.11, "C#9": 0.09, "Si#4": 0.09, "Si#5": 0.08, "P#2": 0.05, "Si#10": 0.04}, "moves_for_a_longest_of_1": {"N#1": "-0.17 -0.84 0.51", "P#2": "0.28 0.20 -0.15", "C#3": "0.06 -0.80 0.59", "Si#4": "0.06 0.01 -0.55", "Si#5": "0.03 0.48 0.20", "C#6": "-0.27 0.17 -0.08", "C#7": "-0.08 0.15 -0.11", "C#8": "0.81 0.36 -0.27", "C#9": "0.00 0.66 0.55", "Si#10": "-0.30 0.16 -0.12"}, "changes_of_bonds_with_those_moves": {"N#1–Si#4": 0.79, "N#1–Si#5": 0.91, "P#2–C#3": -0.69, "P#2–C#8": -0.26}, "isotopes_in_r²SCAN": [{"change": "¹⁵N in place of ¹⁴N at N#1", "wavenumber_cm⁻¹": 670, "shift_cm⁻¹": -3.6}]}], "light_atoms_in_r²SCAN": [{"atom": "N#1", "neighbours_Å": {"C#3": 1.364, "Si#4": 1.7, "Si#5": 1.721}, "principal_axes": [{"axis": "0.04 0.84 -0.54", "force_constant_eV/Å²": 53.6, "own_wavenumber_cm⁻¹": 1020, "quartiles_cm⁻¹": [530, 760, 1370]}, {"axis": "0.01 -0.54 -0.84", "force_constant_eV/Å²": 41.5, "own_wavenumber_cm⁻¹": 898, "quartiles_cm⁻¹": [900, 1010, 1010]}, {"axis": "1.00 -0.03 0.03", "force_constant_eV/Å²": 6.34, "own_wavenumber_cm⁻¹": 351, "quartiles_cm⁻¹": [250, 310, 400]}]}, {"atom": "P#2", "neighbours_Å": {"C#3": 1.733, "C#6": 1.79, "C#7": 1.796, "C#8": 1.82}, "principal_axes": [{"axis": "-0.89 -0.37 0.25", "force_constant_eV/Å²": 40.1, "own_wavenumber_cm⁻¹": 593, "quartiles_cm⁻¹": [330, 520, 670]}, {"axis": "-0.44 0.85 -0.29", "force_constant_eV/Å²": 31.3, "own_wavenumber_cm⁻¹": 525, "quartiles_cm⁻¹": [330, 450, 590]}, {"axis": "0.11 0.36 0.93", "force_constant_eV/Å²": 29.9, "own_wavenumber_cm⁻¹": 512, "quartiles_cm⁻¹": [310, 410, 560]}]}], "bonds_by_method_Å": {"N#1–C#3": {"r²SCAN": 1.364, "HSE06": 1.359, "PBEsol": 1.361, "RPBE": 1.367}, "mean from P#2 to C#3, C#6 and C#7": {"r²SCAN": 1.773, "HSE06": 1.773, "PBEsol": 1.775, "RPBE": 1.778}}, "host_crystal": {"primitive_cell_Å": ["3.0779 0.0000 0.0000", "-1.5390 2.6655 0.0000", "0.0000 0.0000 10.0772"], "supercell_matrices": {"96 sites": [[4, 2, 0], [-2, 2, 0], [1, 2, 1]]}}, "run_times": ["r²SCAN relaxation, force constants and local modes, in VASP, in the small cell (97 atoms): 2,245 s on 16 vCPUs (AMD EPYC).", "HSE06 relaxation and displacements, in VASP, in the small cell (97 atoms): 2,589 s on 32 vCPUs (AMD EPYC).", "PBEsol relaxation and displacements, in VASP, in the small cell (97 atoms): 661 s on 16 vCPUs (Intel Xeon).", "RPBE relaxation and displacements, in VASP, in the small cell (97 atoms): 516 s on 16 vCPUs (AMD EPYC).", "r²SCAN single point at another spin, in VASP, in the small cell (97 atoms): 130 s on 16 vCPUs (AMD EPYC)."]}